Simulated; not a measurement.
{"formula": "Be4B6O12Se", "space_group": "I-43m", "property": "Bader charges", "method": {"name": "r²SCAN, with Bader's analysis of the density", "program": "our DFT code", "known_error": "In our tests on over 100 crystals, our DFT code's and VASP's mean charges of an element differed by 0.01 e in the median, and by about 0.3 e at most, in perchlorates, where our DFT code's match a calculation with all the electrons."}, "notes": ["A Bader charge is not an oxidation state: in a salt it's usually smaller, and in an alloy it also counts how the atoms share the space.", "Our own script averages the atoms' charges, and gives any maximum of the density on a bond between two like atoms of a non-metal or metalloid to those atoms.", "The remaining notes are on the crystal's structure and ground state.", "The gap in r²SCAN is typically 20 to 30% too narrow, by our tests."], "structure": {"cell": {"a": 7.209}, "sites": [["Be", "8c", 0.1812, 0.1812, 0.1812], ["B", "12d", 0.25, 0.5, 0], ["O", "24g", 0.1381, 0.1381, 0.4001], ["Se", "2a", 0, 0, 0]], "relaxed_in": "r²SCAN", "starting_structure": "a guess, made by putting other elements into another crystal's structure, and relaxing or resizing it with learned potentials"}, "values": {"mean_charges_e": {"Be": 1.75, "B": 2.44, "O": -1.67, "Se": -1.59}, "mean_basin_volumes_Å3": {"Be": 1.6, "B": 1.1, "O": 11.8, "Se": 32.4}}, "ground_state": {"method": "r²SCAN", "program": "our DFT code", "energy_above_hull_meV_per_atom": 0, "magnetic_order": "none"}, "run_times": {"this_property": ["Our DFT code, r²SCAN single point with Bader charges (23 atoms, 6×6×6 k-mesh): 56 s on 4 vCPUs (Intel Xeon)."]}}